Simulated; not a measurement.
{"title": "Diffusion of Cd through Pd₂Si, as an interstitial", "series": ["Cd in silicides, between the sites", "Guests in Pd₂Si, between the sites"], "method": "Plane-wave PAW DFT in our DFT code, in a neutral periodic cell of the ideal crystal, of fixed size, at 0 K, with no zero-point energy or spin–orbit coupling. The learned potentials PET-MAD-S 1.6 and PET-OMat-S 1.0 proposed starting structures, and give none of the values. r²SCAN relaxed them with quicker settings: a 2×2×2 k-mesh, a smearing of 0.2 eV, coarser grids, larger cores for a host's late metals, and plane waves that fade out around 390 eV. r²SCAN's energies are single points at those structures, on a 6×6×5 mesh (interpolated from a coarser one) with that cutoff at 390 eV and a search for lower electronic and magnetic states, and are extrapolated from a smearing of 0.1 eV to none. PBEsol, RPBE and optB86b-vdW gave single points on the coarse mesh, with spin only where r²SCAN has moments and with those structures stretched to each one's own lattice, and take r²SCAN's correction for the mesh.", "search": "As the barrier was high, each potential led a search of its own. In the one that is kept, the potential found 16 forms and tried 72 paths between them. Over both, r²SCAN made 57 relaxations, screened the saddles that could matter by single points, and made 45 climbing-image elastic bands, from bent starts. No saddle's vibrations were calculated. The search lets the guest push out a host atom that stays near, but adds no other defect to the ideal crystal. This is diffusion through the perfect lattice, while in a real film grain boundaries are often much faster.", "definitions": "The migration barrier is the highest saddle of the lowest path found on which the guest can travel without end, over the defect's lowest form. The highest saddle over the guest's own element is the solution energy plus the barrier. The guest comes from hexagonal close-packed Cd. A relaxation volume is by how much the defect would swell the crystal at a fixed shape (which the bulk modulus also assumes), and directions are on the conventional cell's three axes.", "known_errors": "Interstitials' barriers in compounds haven't been checked against measurements. In tests, a final mesh 1.6 times as dense moved 9 barriers by 0.01 eV on average (0.4% of their size, and 0.03 eV at most), and 21 vacancies' formation energies by 0.03 eV on average (1.4% of their size, and 0.13 eV at most). Cells of twice the size moved 14 barriers by 0.09 eV on average (3.0% of their size, and 0.39 eV at most), and 12 vacancies' formation energies by 0.07 eV on average (2.3% of their size, and 0.29 eV at most). VASP in our DFT code's place moved 7 barriers by 0.01 eV on average (0.3% of their size, and 0.02 eV at most), and 4 vacancies' formation energies by 0.01 eV on average (0.3% of their size, and 0.02 eV at most). The search can miss a lower path or form. Of 53 routes that a test searched again, twice as hard and with other potentials, 4 ended with a saddle or a resting form over 0.1 eV lower, and 2 with one that much higher, by up to 23% of the barrier. ", "doubts": ["Some of these results are doubtful; see the notes after them."], "host": {"name": "Pd₂Si", "structure": "Fe₂P type", "space_group": "P-62m (189)", "r²SCAN lattice constants, Å": [6.468, 6.468, 3.505], "r²SCAN bulk modulus, GPa": 194, "supercell": "108 sites, at least 11.2 Å from their images", "formation energy, eV per atom": {"r²SCAN": -0.69, "PBEsol": -0.76, "RPBE": -0.66, "optB86b-vdW": -0.67}, "r²SCAN mean Bader charges, e": {"Pd": -0.39, "Si": 0.78}, "r²SCAN chemical potentials, in eV from the pure elements'": {"Pd-rich": {"Pd": 0.0, "Si": -2.08}, "Si-rich": {"Pd": -1.04, "Si": 0.0}}}, "values": {"migration barrier, eV": {"r²SCAN": 3.8, "PBEsol": 4.07, "RPBE": 3.5, "optB86b-vdW": 3.81}, "solution energy, eV": {"r²SCAN": 0.64, "PBEsol": 0.87, "RPBE": 0.66, "optB86b-vdW": 0.77}, "highest saddle over the guest's own element, eV": {"r²SCAN": 4.44, "PBEsol": 4.94, "RPBE": 4.16, "optB86b-vdW": 4.58}, "directions": "That barrier is for travel within the (0 0 1) plane or any equivalent.", "migration barrier in all three dimensions (an upper bound), eV": {"r²SCAN": 3.99, "PBEsol": 4.26, "RPBE": 3.69, "optB86b-vdW": 3.98}, "agreement": "r²SCAN, PBEsol, RPBE and optB86b-vdW put the migration barrier from 3.50 to 4.07 eV, a spread of 15% of r²SCAN's value."}, "rates": {"about": "Each is log₁₀ of a rate in s⁻¹, as ν exp(−E/kT) with that functional's energy. ν is 2.8 THz, the frequency in a sine-shaped well of the limiting hop's r²SCAN height, length and mass. That leaves out the entropy and the number of equivalent hops, which can add two or more decades, and an error of 0.1 eV is 0.75 decades at 400 °C.", "one interstitial's passages over the highest saddle": {"100 °C": {"r²SCAN": -38.9, "PBEsol": -42.5, "RPBE": -34.8, "optB86b-vdW": -39.0}, "400 °C": {"r²SCAN": -16.0, "PBEsol": -18.0, "RPBE": -13.8, "optB86b-vdW": -16.1}, "800 °C": {"r²SCAN": -5.4, "PBEsol": -6.7, "RPBE": -4.0, "optB86b-vdW": -5.4}}}, "the lowest form, in r²SCAN": {"form": "The guest lies off the sites, 1.75 Å from the nearest. Empty or shared sites: Si (1.8 Å from the guest), Si (1.8 Å from the guest). An atom of Si (2.7 Å from the guest) lies off the sites, 2.36 Å from an atom of Pd. An atom of Si (2.7 Å from the guest) lies off the sites, 2.36 Å from an atom of Pd.", "guest's nearest atoms' distances, Å": {"Pd": [2.59, 2.59, 2.59, 2.89, 2.89, 2.89, 2.89, 2.89, 2.89], "Si": [2.75, 2.75]}, "guest's Bader charge, e": 0.39, "guest's Bader volume, Å³": 14.8, "guest's moment, μB": 0.0, "relaxation volume, Å³": 22.5, "atoms around the guest (x y z from it, Å)": "Pd -0.69 2.50 0.00; Pd 2.51 -0.66 0.00; Pd -1.82 -1.84 0.00; Si 0.00 -0.01 -2.75; Si 0.00 -0.01 2.75; Pd 1.47 1.74 -1.78; Pd 1.47 1.74 1.78; Pd -2.24 0.40 -1.78; Pd -2.24 0.40 1.78; Pd 0.77 -2.14 -1.78; Pd 0.77 -2.14 1.78"}, "the highest saddle, in r²SCAN": {"on a hop in which": "the guest moves 2.93 Å and an atom of Pd moves 2.06 Å", "guest's nearest atoms' distances, Å": {"Pd": [2.46, 2.59, 2.82, 2.89, 3.01, 3.11], "Si": [2.48, 2.67, 3.0]}, "guest's Bader charge, e": 0.44, "guest's Bader volume, Å³": 16.1, "guest's moment, μB": 0.0, "relaxation volume, Å³": 39.4, "atoms around the guest (x y z from it, Å)": "Pd 1.75 -1.47 0.93; Si -2.24 0.74 0.78; Pd -1.08 2.09 -1.10; Si 1.44 -1.44 -1.73; Pd -0.86 -0.91 2.53; Pd 0.66 0.61 -2.74; Si 1.34 2.43 -1.13; Pd -2.48 -1.64 0.45; Pd 2.90 0.34 -1.05; Pd -0.21 -3.17 0.71; Pd -0.99 1.96 2.47; Si -1.83 0.51 -2.74"}, "path": {"about": "Energies here are r²SCAN's with the quicker settings, over form A, which is the lowest with the final ones. These hops can be repeated without end, and each round advances the guest by 6.47 Å along [1 1 0] on average.", "forms": {"A": {"energy, eV": 0.0, "form": "The guest lies off the sites, 1.75 Å from the nearest. Empty or shared sites: Si (1.8 Å from the guest), Si (1.8 Å from the guest). An atom of Si (2.7 Å from the guest) lies off the sites, 2.36 Å from an atom of Pd. An atom of Si (2.7 Å from the guest) lies off the sites, 2.36 Å from an atom of Pd."}, "B": {"energy, eV": 0.7, "form": "The guest is on a site of Pd, 0.53 Å from its centre. Empty or shared site: Pd (3.7 Å from the guest). An atom of Pd (2.6 Å from the guest) lies off the sites, 2.39 Å from an atom of Si. An atom of Pd (4.4 Å from the guest) lies off the sites, 2.36 Å from an atom of Si."}, "C": {"energy, eV": 3.18, "form": "The guest is on a site of Pd, 0.32 Å from its centre. Empty or shared sites: Si (2.9 Å from the guest), Pd (2.9 Å from the guest). An atom of Pd (2.5 Å from the guest) lies off the sites, 2.41 Å from an atom of Si. An atom of Si (3.4 Å from the guest) lies off the sites, 2.4 Å from an atom of Pd. An atom of Pd (5.3 Å from the guest) lies off the sites, 2.37 Å from an atom of Si."}, "D": {"energy, eV": 1.56, "form": "The guest is on a site of Pd, 0.19 Å from its centre. An atom of Pd (4.6 Å from the guest) lies off the sites, 2.4 Å from an atom of Si."}, "E": {"energy, eV": 1.33, "form": "The guest is on a site of Pd, 0.17 Å from its centre. Empty or shared site: Si (2.3 Å from the guest). An atom of Si (2.7 Å from the guest) lies off the sites, 2.33 Å from an atom of Pd. An atom of Pd (2.8 Å from the guest) lies off the sites, 2.42 Å from an atom of Si."}}, "hops": [{"from": "A", "to": "B", "in which": "an atom of Pd moves 1.53 Å and the guest moves 1.47 Å", "top, eV": 0.71}, {"from": "B", "to": "C", "in which": "an atom of Pd moves 2.34 Å and an atom of Pd moves 1.99 Å", "top, eV": 3.42}, {"from": "C", "to": "D", "in which": "the guest moves 2.93 Å and an atom of Pd moves 2.06 Å", "top, eV": 3.84}, {"from": "D", "to": "E", "in which": "an atom of Pd moves 1.42 Å and an atom of Pd moves 1.4 Å", "top, eV": 1.7}, {"from": "E", "to": "E", "in which": "an atom of Pd moves 1.44 Å and an atom of Pd moves 1.44 Å", "top, eV": 1.61}, {"from": "E", "to": "D", "in which": "an atom of Pd moves 1.42 Å and an atom of Pd moves 1.4 Å", "top, eV": 1.7}, {"from": "D", "to": "C", "in which": "the guest moves 2.93 Å and an atom of Pd moves 2.06 Å", "top, eV": 3.84}, {"from": "C", "to": "B", "in which": "an atom of Pd moves 2.34 Å and an atom of Pd moves 1.99 Å", "top, eV": 3.42}, {"from": "B", "to": "A", "in which": "an atom of Pd moves 1.53 Å and the guest moves 1.47 Å", "top, eV": 0.71}]}, "notes_on_the_results": {"doubts": ["With the highest saddle the whole cell distorts (its far half by 0.10 Å), so that energy may depend much on the cell's size."]}, "run_times": ["r²SCAN relaxation of the perfect supercell, in our DFT code (108 atoms): 83 s on 16 vCPUs (AMD EPYC).", "r²SCAN single points at the full cutoff, on the fine mesh with a search for lower electronic states, and on the coarse mesh, in our DFT code, 4 runs (108 to 109 atoms): 27 to 34 s each on one H100.", "single points in PBEsol, RPBE, optB86b-vdW, in our DFT code, 2 runs (108 to 109 atoms): 11 to 18 s each on one H100.", "relaxations of a reference crystal or molecule in each functional, in our DFT code, 8 runs (1 to 9 atoms): 5 to 43 s each on 8 vCPUs (AMD EPYC, AMD EPYC 9755, Intel Xeon, Intel Xeon 6975P-C).", "a search for forms and paths with the learned potential PET-OMat-S 1.0, which only proposes structures, 2 runs (109 atoms): 1,010 to 1,875 s each on 8 vCPUs (AMD EPYC).", "a stretch of the search for the lowest path, which is many r²SCAN relaxations and elastic bands, in our DFT code, 2 runs (109 atoms): 657 to 711 s each on one H100.", "a search for forms and paths with the learned potential PET-MAD-S 1.6, which only proposes structures (109 atoms): 2,620 s on 8 vCPUs (AMD EPYC)."]}